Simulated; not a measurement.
{"formula": "RaCaBr4", "space_group": "P2/c", "property": "Bader charges", "method": {"name": "r²SCAN+rVV10, with Bader's analysis of the density", "program": "our DFT code", "known_error": "In our tests on over 100 crystals, our DFT code's and VASP's mean charges of an element differed by 0.01 e in the median, and by about 0.3 e at most, in perchlorates, where our DFT code's match a calculation with all the electrons."}, "notes": ["A Bader charge is not an oxidation state: in a salt it's usually smaller, and in an alloy it also counts how the atoms share the space.", "Our own script averages the atoms' charges, and gives any maximum of the density on a bond between two like atoms of a non-metal or metalloid to those atoms.", "The values leave out spin–orbit coupling.", "The remaining notes are on the crystal's structure and ground state.", "Nearly all the compounds of Ra from which the hull is built are copies of like elements' compounds, so a missing competing phase is likelier than usual.", "The gap of a halide in r²SCAN+rVV10 is typically 25 to 35% too narrow, by our tests.", "With spin–orbit coupling a gap in r²SCAN+rVV10 is usually too narrow, so it needn't be nearer the real one than the gap without."], "structure": {"cell": {"a": 7.437, "b": 7.703, "c": 7.717, "beta": 100.35}, "sites": [["Ra", "2e", 0, 0.2321, 0.25], ["Ca", "2f", 0.5, 0.6678, 0.25], ["Br", "4g", 0.2595, 0.4399, 0.9917], ["Br", "4g", 0.2582, 0.0677, 0.6027]], "relaxed_in": "r²SCAN+rVV10", "starting_structure": "a guess, made by putting other elements into another crystal's structure, with its cell estimated from like compounds, by learned potentials and a fit to DFT's volumes"}, "values": {"mean_charges_e": {"Ra": 1.61, "Ca": 1.58, "Br": -0.8}, "mean_basin_volumes_Å3": {"Ra": 31.3, "Ca": 14.3, "Br": 41.9}}, "ground_state": {"method": "r²SCAN+rVV10", "program": "our DFT code", "energy_above_hull_meV_per_atom": 31, "magnetic_order": "none"}, "notes_on_the_results": {"notes": ["The basins leave out 2% of the cell, where the density is under 0.001 electrons per bohr³."]}, "run_times": {"this_property": ["Our DFT code, r²SCAN+rVV10 single point with Bader charges (12 atoms, 90 k-points): 18 s on 16 vCPUs (Intel Xeon)."]}}